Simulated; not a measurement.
{"formula": "BaRh3Si6", "space_group": "Cmcm", "property": "orbital make-up of the electronic states", "method": {"name": "r²SCAN, with Löwdin's projections of the states", "program": "our DFT code", "known_error": "In our tests on 61 crystals, our DFT code and VASP agreed within 0.05 eV on a centre and 1 point on a share nine times in ten, but another choice of orbitals often changes a share by 10 to 60% of itself, and typically moves a centre by 0.1 eV, or by 0.3 for an early metal's d and 0.7 for a metal's p."}, "notes": ["Our DFT code projects the states on free atoms' orbitals, made orthogonal by Löwdin's method, and our own script averages over energy, so counts and shares are approximate.", "A shell's centre is the mean energy of the middle 80% of its filled states, over all its element's atoms, and its marks are the means around their 10% and 90% points. Its count includes its share of the bonds, so a formally empty shell has one too.", "Energies are from the Fermi level, and states are counted down to −12 eV, or −17 for Ba 5p and Si 3p. A shell may have gaps between its marks, so its centre is a mean and needn't be a level. Weight in a distant band can pull a mark far out, and the centre too.", "Densities of states are of both spins, and are converged to about 5%, except beside narrow peaks and in dips. Those at the Fermi level are averaged over about 0.1 eV, so beside a steep edge they take in its tail.", "The rest of the states lies in shells that aren't named, such as most elements' outer s, or in no orbital, as between the atoms. Most metals' empty p shells aren't projected on, so their neighbours' counts and shares take in part of that weight.", "The empty d shell of Ba is projected on for the shares, and not for the counts.", "The d shell of Ba is wide enough to take in part of the neighbours' states, so its weight at the Fermi level can be too high.", "These states are calculated without spin–orbit coupling, which would split Ba 5p."], "values": {"filled_shells": {"Ba 5p": {"electrons_per_atom": 5.9, "centre_eV": -13.86, "lower_mark_eV": -14.2, "upper_mark_eV": -11.8}, "Rh 4d": {"electrons_per_atom": 8.4, "centre_eV": -3.94, "lower_mark_eV": -6.7, "upper_mark_eV": -1.8}, "Si 3p": {"electrons_per_atom": 2.7, "centre_eV": -4.21, "lower_mark_eV": -9.0, "upper_mark_eV": -1.2}}, "states_at_the_fermi_level_per_eV_per_atom": 0.31, "mean_states_per_eV_per_atom_in_ranges_from_the_fermi_level": {"−1.5 to 0 eV": 0.33, "−0.3 to 0 eV": 0.21, "0 to 0.3 eV": 0.4, "0 to 1.5 eV": 0.35}, "shares_at_the_fermi_level_percent": {"Si 3p": 44, "Rh 4d": 29, "Ba 5d": 12, "the rest": 15}, "states_at_the_fermi_level_per_eV_per_atom_of_its_element": {"Ba 5d": 0.37, "Rh 4d": 0.29, "Si 3p": 0.22}}, "structure": {"cell": {"a": 7.207, "b": 23.38, "c": 4.155}, "sites": [["Ba", "4c", 0, 0.0817, 0.25], ["Rh", "4c", 0, 0.5386, 0.25], ["Rh", "8g", 0.2027, 0.711, 0.25], ["Si", "4c", 0, 0.2509, 0.25], ["Si", "4c", 0, 0.6345, 0.25], ["Si", "8g", 0.1678, 0.4359, 0.25], ["Si", "8g", 0.1916, 0.829, 0.25]], "relaxed_in": "r²SCAN", "starting_structure": "a guess, made by putting other elements into another crystal's structure, and relaxing or resizing it with learned potentials"}, "ground_state": {"method": "r²SCAN", "program": "our DFT code", "energy_above_hull_meV_per_atom": 144, "magnetic_order": "none"}, "notes_on_the_results": {"notes": ["Within 1.5 eV of the Fermi level the density of states, per eV and atom and averaged over about 0.1 eV, is highest (0.58) at −1.35 eV. Within 1.5 eV of the Fermi level it is lowest (0.21) at −0.30 eV."]}, "run_times": {"this_property": ["Our DFT code, r²SCAN single point with density of states, 2 runs (20 atoms, 225 k-points, 1,600-point k-mesh for the density of states): 1.7 to 2.2 min each on 16 vCPUs (Intel Xeon).", "Of these, the runs added for the analysis of the shells (methods run: r²SCAN) used 35 vCPU-minutes.", "Of these, the runs added for the analysis of the Fermi level (methods run: r²SCAN) used 27 vCPU-minutes.", "A calculation may also rest on runs that weren't added for it."]}}